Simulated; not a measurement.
{"property": "how strain changes a point defect's energies", "host": "zinc-blende InP", "formula": "InP", "defect": "Be on a site of In paired with O on a site of P", "symbol": "Be_In–O_P", "method": "Plane-wave PAW DFT, in a supercell of 256 sites with one k-point away from Γ, Gaussian smearing of 0.01 eV and no symmetry, at 0 K and without vibrations, dispersion or spin–orbit coupling. Each charge starts from its own lowest site, structure and spin, which a search of many sites, rebonded shapes and random moves had found in r²SCAN and HSE06, without strain and with an older build. Other low shapes or spins were tried again here, and any that came lower was taken. HSE06 relaxed the atoms to 0.005 eV/Å without strain, and to 0.01 at each strain of the series. DD-r²SCAN and r²SCAN each moved the atoms again, without strain. Each method has its own lattice and elastic constants, and its cutoff's middle is 510 eV in HSE06, 570 eV in DD-r²SCAN and 570 eV in r²SCAN. DD-r²SCAN is a dielectric-dependent global hybrid on r²SCAN, whose 10.3% of exact exchange is the inverse of r²SCAN's optical permittivity. Each relaxed cell was searched for lower electronic states. A strained one starts from the unstrained structure and magnetic order, so another form may come lower under strain. Dipoles come from the stress less the perfect supercell's, averaged over the defect's own symmetry. Charged formation energies have Kumagai and Oba's correction, with r²SCAN's static permittivity and its slope in the strain. Their dipoles take the band edge's own slope, in place of the program's estimated offset.", "known_error": "Against measurements, and as a share of their mean size, HSE06 missed the volumes of 12 dopants in Si, Ge, GaAs and diamond by 20% on average, the pressure shifts of 16 levels in Si, Ge, GaAs and InP by 19%, and the traceless dipoles of 6 defects in Si and diamond by 26%, with every clear sign right. Most of those levels' shifts are largely the band's own. No other host was checked, and so no oxide or nitride.", "definitions": "Strain and stress are positive in tension. The conventional cell's a lies along x and its b in the plane of x and y, and tensors are listed as xx, yy, zz, yz, xz and xy. The elastic dipole is minus the formation energy's slope in the strain, with the atoms' chemical potentials fixed. The relaxation volume is that energy's slope in the pressure, where 1 Å³ is 6.24 meV/GPa. It's the crystal's change of volume at a fixed number of sites. An atom's listed neighbours are only its nearest, and may leave out bonds that are over about a tenth longer. A charged defect's values depend on where its electrons go, and have the Fermi level tied to the valence band's top unless they name the conduction band. Where a strain splits either edge, dipoles and slopes take its mean, while the series takes the highest valence state and the lowest conduction one. Under biaxial strain the crystal is a film on the named plane with a free face, and under uniaxial stress a bar along the named direction with free sides, both by linear elasticity. Slopes are for the printed orientation under each equivalent plane or direction. The series takes at each sign the one that lowers the energy most, as if the defect could turn. Each charge is oriented and turned by itself, so the difference of two charges' printed slopes needn't be a level's.", "notes": [], "host_crystal": {"space_group": "F-43m", "a_b_c_Å": {"HSE06": [5.902, 5.902, 5.902], "DD-r²SCAN": [5.892, 5.892, 5.892], "r²SCAN": [5.907, 5.907, 5.907]}, "volume_per_atom_Å3": {"HSE06": 25.7, "DD-r²SCAN": 25.57, "r²SCAN": 25.76}, "bulk_modulus_GPa": {"HSE06": 69, "DD-r²SCAN": 71, "r²SCAN": 68}, "elastic_constants_in_HSE06_GPa": {"C11": 100, "C12": 54, "C44": 47}, "band_gap_eV": {"HSE06": 1.36, "DD-r²SCAN": 1.53, "r²SCAN": 1.03}, "gap_under_pressure_meV_per_GPa": {"HSE06": 88.6, "DD-r²SCAN": 87.6, "r²SCAN": 85.4}, "dipole_to_add_per_unit_charge_for_the_conduction_band_in_HSE06_eV": [6.1, 6.1, 6.1, 0.0, 0.0, 0.0]}, "states": [{"charge": 2, "net_spin_μB": 0, "structure_in_HSE06": {"point_group_within_0.04_Å": "m", "in_words": "One Be has 1 O at 1.49 Å and 2 P at 2.16 Å, and lies 0.55 Å from a site of In, which in the perfect crystal has 4 neighbours at a mean 2.56 Å. One O lies between the sites, with 1 Be at 1.49 Å and 1 P at 1.60 Å. A site of P, which in the perfect crystal has 4 neighbours at a mean 2.56 Å, is empty, with 1 O at 2.85 Å, 1 Be at 3.03 Å and 3 In at 3.12 to 3.14 Å from its middle. The host's other largest moves are In by 0.58 Å, In by 0.57 Å and In by 0.57 Å.", "nearest_atoms_Å": ["Be -0.42 -1.13 0.42", "O -0.77 0.27 0.77", "P -1.78 0.99 1.78", "P -1.62 -2.10 -1.09", "P 1.09 -2.10 1.62", "In -0.62 2.66 -2.98", "In 2.98 2.66 0.62", "In 3.00 -0.98 -3.00"]}, "Bader_charges_and_volumes_in_HSE06": "Be +1.66 e and 2.6 Å³; O -1.66 e and 20.3 Å³; the perfect host's In +0.99 e and 21.4 Å³; the perfect host's P -0.99 e and 30.0 Å³", "elastic_dipole_eV": {"HSE06": [5.9, 9.8, 5.9, 1.3, -1.6, -1.3], "DD-r²SCAN": [5.5, 9.5, 5.5, 1.3, -1.4, -1.3], "r²SCAN": [5.3, 9.2, 5.3, 1.2, -1.4, -1.2]}, "relaxation_volume_Å3": {"HSE06": 16.6, "DD-r²SCAN": 15.3, "r²SCAN": 15.6}, "relaxation_volume_with_the_Fermi_level_at_the_conduction_band_Å3": {"HSE06": 45.0, "DD-r²SCAN": 43.4, "r²SCAN": 42.9}, "slopes_of_the_formation_energy": {"meV_per_%_of_biaxial_strain": {"(0 0 1), (1 0 0)": {"HSE06": -94, "DD-r²SCAN": -90, "r²SCAN": -87}, "(0 1 0)": {"HSE06": -12, "DD-r²SCAN": -7, "r²SCAN": -6}}, "meV_per_%_of_strain_under_uniaxial_stress": {"[1 1 0], [0 1 -1]": {"HSE06": -33, "DD-r²SCAN": -31, "r²SCAN": -31}, "[1 -1 0], [0 1 1]": {"HSE06": -60, "DD-r²SCAN": -58, "r²SCAN": -56}, "[1 0 -1]": {"HSE06": -22, "DD-r²SCAN": -18, "r²SCAN": -17}, "[1 0 1]": {"HSE06": 10, "DD-r²SCAN": 11, "r²SCAN": 11}}}}, {"charge": 0, "net_spin_μB": 0, "structure_in_HSE06": {"point_group_within_0.04_Å": "3m", "in_words": "One Be has 3 P at 2.16 Å, and lies 0.63 Å from a site of In, which in the perfect crystal has 4 neighbours at a mean 2.56 Å. One O has 3 In at 2.17 Å, and lies 0.57 Å from a site of P, which in the perfect crystal has 4 neighbours at a mean 2.56 Å.", "nearest_atoms_Å": ["Be 1.08 -1.08 -1.08", "O -1.08 1.08 1.08", "P -0.55 -2.08 -2.08", "P 2.08 0.55 -2.08", "P 2.08 -2.08 0.55", "In -2.15 2.15 -0.49", "In 0.49 2.15 2.15", "In -2.15 -0.49 2.15"]}, "Bader_charges_and_volumes_in_HSE06": "Be +1.60 e and 3.2 Å³; O -1.28 e and 19.5 Å³", "elastic_dipole_eV": {"HSE06": [-13.5, -13.5, -13.5, 4.4, -4.4, -4.4], "DD-r²SCAN": [-13.8, -13.8, -13.8, 4.2, -4.2, -4.2], "r²SCAN": [-13.4, -13.4, -13.4, 4.0, -4.0, -4.0]}, "relaxation_volume_Å3": {"HSE06": -31.1, "DD-r²SCAN": -31.0, "r²SCAN": -31.5}, "slopes_of_the_formation_energy": {"meV_per_%_of_biaxial_strain": {"(0 0 1), (0 1 0), (1 0 0)": {"HSE06": 125, "DD-r²SCAN": 125, "r²SCAN": 122}}, "meV_per_%_of_strain_under_uniaxial_stress": {"[1 1 0], [0 1 -1], [1 0 1]": {"HSE06": 106, "DD-r²SCAN": 104, "r²SCAN": 101}, "[1 -1 0], [1 0 -1], [0 1 1]": {"HSE06": 18, "DD-r²SCAN": 20, "r²SCAN": 20}}}}], "levels": [{"transition": "(+2/0)", "notes": ["In r²SCAN it lies outside the gap."], "above_the_valence_band_eV": {"HSE06": 0.28, "DD-r²SCAN": 0.13, "r²SCAN": -0.11}, "growth_of_its_distance_from_the_valence_band_meV_per_GPa": {"HSE06": -149, "DD-r²SCAN": -145, "r²SCAN": -147}, "growth_of_its_distance_from_the_conduction_band_meV_per_GPa": {"HSE06": 238, "DD-r²SCAN": 232, "r²SCAN": 232}}], "agreement_of_the_methods": "Each of the defect's volumes and slopes has 3 methods. Of the 14 that aren't close to zero, they agree on every sign, and their range is a median 7% of the largest size. They agree on the order of the charges' volumes.", "series_in_HSE06": {"hydrostatic_pressure": {"volume_change_%": [-1.5, 0.0, 1.5], "pressure_GPa": [1.08, 0.0, -1.0], "band_gap_eV": [1.456, 1.364, 1.272], "charge_+2": {"change_in_formation_energy_meV": [102, 0, -112], "the_same_at_the_conduction_band_meV": [285, 0, -296], "mean_distance_from_Be_to_its_1_nearest_O_Å": [1.487, 1.485, 1.484], "mean_distance_from_O_to_its_1_nearest_Be_Å": [1.487, 1.485, 1.484]}, "charge_0": {"change_in_formation_energy_meV": [-208, 0, 196], "mean_distance_from_Be_to_its_3_nearest_P_Å": [2.146, 2.158, 2.171], "mean_distance_from_O_to_its_3_nearest_In_Å": [2.166, 2.175, 2.184]}, "(+2/0)_above_the_valence_band_eV": [0.128, 0.283, 0.437]}, "biaxial_strain_on_(0 0 1)_unless_another_is_named": {"strain_%": [-2.0, -1.0, 0.0, 1.0, 2.0], "stress_GPa": [-2.05, -0.99, 0.0, 0.94, 1.82], "volume_change_per_unit_strain": 0.93, "band_gap_eV": [1.398, 1.384, 1.364, 1.24, 1.119], "rise_of_the_valence_top_beyond_its_mean_slope_meV": [75, 36, 0, 66, 127], "what_spin–orbit_coupling_would_add_to_that_rise_meV": [-3, -2, 0, -21, -28], "charge_+2": {"plane": ["(0 1 0)", "(0 1 0)", null, "(0 0 1)", "(0 0 1)"], "change_in_formation_energy_meV": [128, 72, 0, 29, 33], "the_same_at_the_conduction_band_meV": [196, 112, 0, -219, -457], "mean_distance_from_Be_to_its_1_nearest_O_Å": [1.494, 1.49, 1.485, 1.486, 1.487], "mean_distance_from_O_to_its_1_nearest_Be_Å": [1.494, 1.49, 1.485, 1.486, 1.487]}, "charge_0": {"change_in_formation_energy_meV": [-273, -131, 0, 120, 230], "mean_distance_from_Be_to_its_3_nearest_P_Å": [2.143, 2.15, 2.158, 2.166, 2.175], "mean_distance_from_O_to_its_3_nearest_In_Å": [2.165, 2.17, 2.175, 2.181, 2.186]}, "(+2/0)_above_the_valence_band_eV": [0.083, 0.182, 0.283, 0.328, 0.382]}, "uniaxial_stress_along_[1 1 0]_unless_another_is_named": {"strain_%": [-1.0, 0.0, 1.0], "stress_GPa": [-0.97, 0.0, 0.94], "volume_change_per_unit_strain": 0.46, "band_gap_eV": [1.339, 1.364, 1.302], "rise_of_the_valence_top_beyond_its_mean_slope_meV": [51, 0, 32], "what_spin–orbit_coupling_would_add_to_that_rise_meV": [-18, 0, -8], "charge_+2": {"direction": ["[1 0 1]", null, "[1 -1 0]"], "change_in_formation_energy_meV": [88, 0, 0], "the_same_at_the_conduction_band_meV": [38, 0, -124], "mean_distance_from_Be_to_its_1_nearest_O_Å": [1.486, 1.485, 1.485], "mean_distance_from_O_to_its_1_nearest_Be_Å": [1.486, 1.485, 1.485]}, "charge_0": {"direction": ["[1 1 0]", null, "[1 -1 0]"], "change_in_formation_energy_meV": [-107, 0, 14], "mean_distance_from_Be_to_its_3_nearest_P_Å": [2.152, 2.158, 2.16], "mean_distance_from_O_to_its_3_nearest_In_Å": [2.171, 2.175, 2.176]}, "(+2/0)_above_the_valence_band_eV": [0.185, 0.283, 0.29]}}, "run_times": ["r²SCAN relaxation and search for lower states of the perfect supercell, in the DFT code (256 atoms): 238 s on 32 vCPUs (AMD EPYC).", "r²SCAN relaxation, in the DFT code, 4 runs (256 atoms): 308 to 651 s each on 16 vCPUs (AMD EPYC 9755, Intel Xeon 6975P-C).", "HSE06 relaxation and search for lower states of the perfect supercell, in the DFT code (256 atoms): 87 s on one H200.", "HSE06 relaxation and search for lower states, in the DFT code, 2 runs (256 atoms): 110 to 117 s each on one H100.", "HSE06 relaxations and searches for lower states under strain of the perfect supercell, in the DFT code, 5 runs (256 atoms): 165 to 314 s each on one H200.", "HSE06 relaxations and searches for lower states under strain, in the DFT code, 2 runs (256 atoms): 826 to 876 s each on one H100.", "HSE06 relaxations and searches for lower states under strain of the perfect supercell, in the DFT code (256 atoms): 186 s on one H100.", "DD-r²SCAN relaxation and search for lower states of the perfect supercell, in the DFT code (256 atoms): 119 s on one H200.", "DD-r²SCAN relaxation and search for lower states, in the DFT code, 2 runs (256 atoms): 147 to 150 s each on one H100.", "r²SCAN relaxation and search for lower states, in the DFT code, 2 runs (256 atoms): 471 to 623 s each on 32 vCPUs (AMD EPYC 9755)."]}